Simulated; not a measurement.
{"title": "I dissolved in β-W, between its sites and at its vacancies", "series": ["I in elemental metals, at vacancies", "I in elemental metals, between the sites", "Light impurities in β-W, at vacancies", "Light impurities in β-W, between the sites"], "method": "Plane-wave PAW DFT in VASP 6.6.1, in a neutral periodic cell of the ideal crystal, of fixed size, with no spin–orbit coupling. The supercells have no spin, though PBEsol tested the guest's main structures for a moment. The learned potentials PET-OMat-S 1.0 and PET-MAD-S 1.6 proposed structures and shaped the optimiser's steps, and give none of the values. r²SCAN relaxed them with quicker settings: a coarse 2×2×2 k-mesh, a smearing of 0.2 eV, a cutoff of 400 eV, and softer PAW datasets, some with fewer semicore shells. Those also gave the guest's force constants, by central differences with the host held still. Its final energies are single points at 500 eV, with the recommended or harder datasets, on a 4×4×4 mesh in the coarse mesh's density (Harris's energy), extrapolated from a smearing of 0.1 eV to none. For those each structure was given any symmetry that it had within 0.1 Å, and stretched to those datasets' lattice, which was relaxed at 800 eV. r²SCAN+rVV10, PBEsol and RPBE gave single points at those structures on the coarse mesh, stretched to each one's own lattice (for r²SCAN+rVV10 only to first order, by the pressure), and take r²SCAN's correction for the mesh and its force constants. Each relaxed its own gases and elements.", "search": "Each potential relaxed the guest from starts all over the crystal and within 2.8 Å of each vacancy, and shook the lowest forms. r²SCAN screened the unlike low ones by single points, and relaxed the likeliest. A lower form can be missed, and the guest meets no other defect or guest. Twenty random cases were searched again, harder and from another seed but with the same potentials. They gave no lower interstitial, and one trap that was 0.04 eV lower. ", "definitions": "A solution energy is that of putting one guest atom in the crystal, in the lowest form found, and is positive where that costs energy. It's static unless it has the zero-point energies, of the guest and the gas alone. At a vacancy the guest may take the empty site or lie beside it, and the removed atom joins the host. A binding energy is that gained when an interstitial guest meets a vacancy that is already there. A solubility is the guests per host atom in equilibrium with 1 bar of each named gas, for an ideal gas and guests that don't meet. Above about −2 it only says how far the guest's activity must fall for the solution to be dilute, and any compound that the guest forms with the host would cap it. Values at a temperature count the guest's own harmonic vibrations and its equivalent places, but not the host's vibrations, expansion, melting or changes of phase, which can be worth a decade or two. A relaxation volume is the defect's swelling of the crystal at a fixed shape: the rise in the cell's pressure times its volume, over the bulk modulus for an even scaling of the perfect crystal. A free crystal's can differ much where the crystal is anisotropic or its atoms shift under pressure, and a small one even in sign. The strain energy is roughly what the even swelling would release, and hasn't been taken off.", "known_errors": "We found no sound measurement for this sort of guest and host, so these values are unchecked. In tests, a still finer mesh moved solution and binding energies by up to 0.07 eV (6%) in eight cases, harder datasets at 600 eV by up to 0.04 eV (1%) in six, and a self-consistent density moved five solution energies by up to 0.03 eV (1%). Seventeen metals' vacancies were within 3% of a second program's. The fine mesh's own correction can be 0.6 eV (20 to 60%), so the other methods, which borrow it, aren't wholly independent. The cell's size wasn't tested. Relaxation volumes come from the coarse mesh, and were up to 12% off for five interstitials, and probably about 20% for copper's vacancy, though one doubtful test gave 50%.", "doubts": ["Some of these results are doubtful; see the notes after them."], "host": {"name": "β-W", "structure": "A15 (the β phase)", "space_group": "Pm-3n (223)", "r²SCAN lattice constants, Å": [5.061, 5.061, 5.061], "r²SCAN bulk modulus, under a uniform stretch with no relaxation, GPa": 316, "supercell": "128 sites, about 14 Å or more from their images"}, "forms": {"as an interstitial": {"solution energy, eV": {"from I₂ gas": {"static": {"r²SCAN": 12.09, "r²SCAN+rVV10": 11.94, "PBEsol": 11.12, "RPBE": 11.7}, "with zero-point energies": {"r²SCAN": 12.13, "r²SCAN+rVV10": 11.97, "PBEsol": 11.15, "RPBE": 11.73}}, "from HI, leaving H₂": {"static": {"r²SCAN": 12.17, "r²SCAN+rVV10": 12.01, "PBEsol": 11.21, "RPBE": 11.74}, "with zero-point energies": {"r²SCAN": 12.2, "r²SCAN+rVV10": 12.04, "PBEsol": 11.24, "RPBE": 11.77}}}, "agreement": "r²SCAN, r²SCAN+rVV10, PBEsol and RPBE put the static solution energy from I₂ gas from 11.12 to 12.09 eV, a spread of 8% of r²SCAN's value.", "log₁₀ of the solubility in this form": {"under I₂": {"100 °C": {"r²SCAN": -168.7, "r²SCAN+rVV10": -166.6, "PBEsol": -155.5, "RPBE": -163.4}, "400 °C": {"r²SCAN": -95.7, "r²SCAN+rVV10": -94.5, "PBEsol": -88.4, "RPBE": -92.7}, "800 °C": {"r²SCAN": -61.8, "r²SCAN+rVV10": -61.0, "PBEsol": -57.2, "RPBE": -59.9}}, "under HI and H₂": {"100 °C": {"r²SCAN": -170.4, "r²SCAN+rVV10": -168.2, "PBEsol": -157.3, "RPBE": -164.6}, "400 °C": {"r²SCAN": -96.8, "r²SCAN+rVV10": -95.6, "PBEsol": -89.6, "RPBE": -93.6}, "800 °C": {"r²SCAN": -62.6, "r²SCAN+rVV10": -61.9, "PBEsol": -58.1, "RPBE": -60.6}}}, "r²SCAN's lowest form": {"form": "The guest lies 0.92 Å from the nearest site, which is one of W. Site with no atom of its own within 0.7 Å: W (0.9 Å from the guest). An atom of W (2.4 Å from the guest) lies off the sites, or shares one.", "guest's nearest atoms' distances, Å": {"W": [2.42, 2.53, 2.53, 2.6, 2.6, 2.74, 2.74, 3.05, 3.05]}, "guest's Bader charge, e": -0.68, "guest's Bader volume, Å³": 18.4, "quanta of the guest's vibrations, meV": [20, 28, 35], "relaxation volume, Å³": 28.5, "strain energy of the fixed cell, eV": 0.39, "atoms around the guest (x y z from it, Å)": "W -1.71 0.00 -1.71; W 2.04 1.35 -0.67; W -0.67 -1.35 2.04; W 2.11 -1.37 0.66; W 0.66 1.37 2.11; W -0.68 2.55 -0.72; W -0.72 -2.55 -0.68; W 1.96 -1.29 -1.96; W -1.96 1.29 1.96"}}, "at a vacancy": {"site": "W has 2 kinds of site, and its lowest vacancy found is on the Wyckoff site 6c with or without the guest.", "lone vacancy's formation energy, eV": {"r²SCAN": 3.78, "r²SCAN+rVV10": 3.92, "PBEsol": 3.84, "RPBE": 3.53}, "solution energy, with the making of the vacancy, eV": {"from I₂ gas": {"static": {"r²SCAN": 5.17, "r²SCAN+rVV10": 4.9, "PBEsol": 4.27, "RPBE": 5.19}, "with zero-point energies": {"r²SCAN": 5.19, "r²SCAN+rVV10": 4.92, "PBEsol": 4.29, "RPBE": 5.21}}, "from HI, leaving H₂": {"static": {"r²SCAN": 5.25, "r²SCAN+rVV10": 4.97, "PBEsol": 4.36, "RPBE": 5.23}, "with zero-point energies": {"r²SCAN": 5.27, "r²SCAN+rVV10": 4.98, "PBEsol": 4.37, "RPBE": 5.25}}}, "binding energy, eV": {"static": {"r²SCAN": 10.7, "r²SCAN+rVV10": 10.96, "PBEsol": 10.69, "RPBE": 10.04}, "with zero-point energies": {"r²SCAN": 10.72, "r²SCAN+rVV10": 10.98, "PBEsol": 10.7, "RPBE": 10.06}}, "agreement": "r²SCAN, r²SCAN+rVV10, PBEsol and RPBE put the static binding energy from 10.04 to 10.96 eV, a spread of 9% of r²SCAN's value.", "log₁₀ of the vacancies per host atom that would trap half of the guests": {"100 °C": {"r²SCAN": -144.3, "r²SCAN+rVV10": -147.7, "PBEsol": -144.1, "RPBE": -135.3}, "400 °C": {"r²SCAN": -79.8, "r²SCAN+rVV10": -81.7, "PBEsol": -79.7, "RPBE": -74.9}, "800 °C": {"r²SCAN": -49.9, "r²SCAN+rVV10": -51.2, "PBEsol": -49.9, "RPBE": -46.8}}, "log₁₀ of the solubility in this form, with vacancies in equilibrium": {"under I₂": {"100 °C": {"r²SCAN": -75.0, "r²SCAN+rVV10": -71.4, "PBEsol": -62.9, "RPBE": -75.2}, "400 °C": {"r²SCAN": -43.7, "r²SCAN+rVV10": -41.7, "PBEsol": -37.0, "RPBE": -43.8}, "800 °C": {"r²SCAN": -29.1, "r²SCAN+rVV10": -27.8, "PBEsol": -24.9, "RPBE": -29.2}}, "under HI and H₂": {"100 °C": {"r²SCAN": -76.7, "r²SCAN+rVV10": -72.9, "PBEsol": -64.7, "RPBE": -76.5}, "400 °C": {"r²SCAN": -44.9, "r²SCAN+rVV10": -42.7, "PBEsol": -38.2, "RPBE": -44.7}, "800 °C": {"r²SCAN": -30.0, "r²SCAN+rVV10": -28.7, "PBEsol": -25.8, "RPBE": -29.9}}}, "in r²SCAN": {"form": "The guest is on a site of W, 0.0 Å from its centre.", "guest's nearest atoms' distances, Å": {"W": [2.58, 2.58, 2.85, 2.85, 2.85, 2.85, 3.15, 3.15, 3.15, 3.15, 3.15, 3.15, 3.15, 3.15]}, "guest's Bader charge, e": -0.51, "guest's Bader volume, Å³": 19.6, "quanta of the guest's vibrations, meV": [11, 11, 29], "relaxation volume, Å³": 4.1, "strain energy of the fixed cell, eV": 0.01, "atoms around the guest (x y z from it, Å)": "W -2.58 0.00 0.00; W 2.58 0.00 0.00; W -1.26 0.00 -2.56; W 1.26 -2.56 0.00; W -1.26 0.00 2.56; W 1.26 2.56 0.00; W 1.27 1.28 2.59; W -1.27 2.59 1.28; W -1.27 -2.59 -1.28; W 1.27 -1.28 2.59; W -1.27 -2.59 1.28; W 1.27 1.28 -2.59; W -1.27 2.59 -1.28; W 1.27 -1.28 -2.59"}}}, "notes_on_the_results": {"doubts": ["The fixed cell holds 0.39 eV of strain with the lowest interstitial, and in a larger one its energy would probably be lower by half of that or more."]}, "run_times": ["a perfect crystal, relaxed in r²SCAN in VASP, 3 runs (1 to 8 atoms): 75 to 435 s each on 32 vCPUs (AMD EPYC).", "a perfect crystal, relaxed in PBEsol in VASP, 2 runs (1 to 8 atoms): 55 to 154 s each on 32 vCPUs (AMD EPYC).", "a perfect crystal, relaxed in RPBE in VASP, 2 runs (1 to 8 atoms): 168 to 237 s each on 32 vCPUs (AMD EPYC, Intel Xeon).", "a perfect crystal, relaxed in r²SCAN+rVV10 in VASP, 2 runs (1 to 8 atoms): 73 to 271 s each on 32 vCPUs (AMD EPYC).", "a reference gas, relaxed in r²SCAN in VASP, with its vibrations, 3 runs (2 atoms): 191 to 381 s each on 16 vCPUs (AMD EPYC, Intel Xeon).", "a reference gas, relaxed in PBEsol in VASP, with its vibrations, 3 runs (2 atoms): 65 to 195 s each on 16 vCPUs (AMD EPYC).", "a reference gas, relaxed in RPBE in VASP, with its vibrations, 3 runs (2 atoms): 65 to 102 s each on 16 vCPUs (AMD EPYC).", "a reference gas, relaxed in r²SCAN+rVV10 in VASP, with its vibrations, 3 runs (2 atoms): 435 to 550 s each on 16 vCPUs (AMD EPYC, Intel Xeon).", "single points in r²SCAN and r²SCAN+rVV10 in VASP, with Bader charges by critic2, and r²SCAN's levels on the fine mesh, 6 runs (127 to 129 atoms): 5,396 to 11,672 s each on 32 vCPUs (AMD EPYC, Intel Xeon).", "a PBEsol single point in VASP, on the coarse mesh, 6 runs (127 to 129 atoms): 1,804 to 2,377 s each on 16 vCPUs (AMD EPYC, Intel Xeon).", "a RPBE single point in VASP, on the coarse mesh, 6 runs (127 to 129 atoms): 1,886 to 2,465 s each on 16 vCPUs (AMD EPYC, Intel Xeon).", "a search for forms and paths with the learned potential PET-OMat-S 1.0, which only proposes structures (129 atoms): 786 s on 8 vCPUs (AMD EPYC).", "a search for forms and paths with the learned potential PET-MAD-S 1.6, which only proposes structures (129 atoms): 1,516 s on 8 vCPUs (AMD EPYC).", "the choice of the next runs, with any further paths from the learned potential PET-OMat-S 1.0, 5 runs: 2 to 98 s each on 4 vCPUs (AMD EPYC, Intel Xeon).", "a r²SCAN single point in VASP, to screen a proposed structure, 19 runs (127 to 129 atoms): 1,650 to 3,971 s each on 16 vCPUs (AMD EPYC, Intel Xeon).", "a r²SCAN relaxation in VASP, with the guest's force constants, 3 runs (128 to 129 atoms): 5,093 to 13,367 s each on 32 vCPUs (AMD EPYC).", "a r²SCAN search for a saddle in VASP, with the guest's force constants and a descent to its ends, 2 runs (129 atoms): 18,218 to 35,692 s each on 32 vCPUs (AMD EPYC, Intel Xeon).", "PBEsol single points in VASP, with and without spin, 3 runs (128 to 129 atoms): 4,436 to 5,354 s each on 16 vCPUs (AMD EPYC, Intel Xeon).", "a search for single sites' forms with the learned potential PET-MAD-S 1.6, which only proposes structures (127 atoms): 372 s on 4 vCPUs (AMD EPYC).", "a search for single sites' forms with the learned potential PET-OMat-S 1.0, which only proposes structures (127 atoms): 322 s on 4 vCPUs (AMD EPYC).", "a r²SCAN relaxation in VASP, 2 runs (127 atoms): 3,703 to 4,200 s each on 32 vCPUs (AMD EPYC).", "a search for the guest's forms at a vacancy with the learned potential PET-OMat-S 1.0, which only proposes structures (128 atoms): 275 s on 8 vCPUs (AMD EPYC).", "a search for the guest's forms at a vacancy with the learned potential PET-MAD-S 1.6, which only proposes structures (128 atoms): 459 s on 8 vCPUs (AMD EPYC)."]}